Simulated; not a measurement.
{"series": "Ordered monolayers: R–COOH → RCOO* + ½ H₂; bare CoSi₂(111), ending in a Si–Co–Si trilayer; 3.28 molecules per nm²", "what_changes": "the tail", "about": "These values are gathered from the members' own records, and the series may have further members that aren't given here. A pair of members is compared in the methods that have both. The methods disagree on it if two put it in opposite orders, each by more than any stated margin, and it's otherwise too close to tell if one is within that margin. Signs are counted likewise. A percentage is null where the mean size is within the margin. Agreement between methods doesn't show that they're right.", "quantities": [{"quantity": "the energy of the equation, per molecule, in eV", "methods_and_checks": ["Plane-wave PAW DFT in VASP 6.6.1, at 0 K with no vibrations. rev-vdW-DF2 relaxed the structures, and r²SCAN+rVV10, optB88-vdW and BEEF-vdW are single points on those. These calculations missed our marks against measured monolayers, as their changes of work function are off by 69 to 87%, mostly too negative, and their energies are unchecked. A second, harder search of 55 random layers found a packing over 0.1 eV lower for 3 of them, by up to 0.3 eV (16%). It moved their changes of work function, which depend strongly on the packing, by about 0.14 eV (12%) on average, and by up to 1.6 eV."], "members": [{"member": "R = butyl", "rev-vdW-DF2": -1.34, "r²SCAN+rVV10": -1.51, "optB88-vdW": -1.46, "BEEF-vdW": -1.06}, {"member": "R = phenyl", "rev-vdW-DF2": -1.39, "r²SCAN+rVV10": -1.59, "optB88-vdW": -1.5, "BEEF-vdW": -1.14}, {"member": "R = octyl", "rev-vdW-DF2": -1.55, "r²SCAN+rVV10": -1.69, "optB88-vdW": -1.82, "BEEF-vdW": -1.29}, {"member": "R = 1H,1H,2H,2H-perfluorodecyl", "rev-vdW-DF2": -1.7, "r²SCAN+rVV10": -2.05, "optB88-vdW": -2.16, "BEEF-vdW": -1.72}, {"member": "R = dodecyl", "rev-vdW-DF2": -1.88, "r²SCAN+rVV10": -2.1, "optB88-vdW": -2.24, "BEEF-vdW": -1.58}, {"member": "R = octadecyl", "note": "optB88-vdW gave no energy, since one of its runs didn't converge or stopped.", "rev-vdW-DF2": -2.39, "r²SCAN+rVV10": -2.6, "BEEF-vdW": -1.95}], "agreement": {"margin": 0.1, "all methods": {"on_each_member's_sign": {"agree": 6, "disagree": 0}, "on_each_pair's_order": {"agree": 12, "disagree": 1, "too_close_to_tell": 2}}, "r²SCAN+rVV10 against rev-vdW-DF2": {"on_each_member's_sign": {"agree": 6, "disagree": 0}, "on_each_pair's_order": {"agree": 12, "disagree": 0, "too_close_to_tell": 3}, "mean_difference": -0.215, "mean_absolute_difference_as_percent_of_the_mean_size": 12.6, "mean_absolute_difference_in_changes_between_members_as_percent_of_their_mean_size": 17.6}, "BEEF-vdW against rev-vdW-DF2": {"on_each_member's_sign": {"agree": 6, "disagree": 0}, "on_each_pair's_order": {"agree": 13, "disagree": 1, "too_close_to_tell": 1}, "mean_difference": 0.252, "mean_absolute_difference_as_percent_of_the_mean_size": 15.1, "mean_absolute_difference_in_changes_between_members_as_percent_of_their_mean_size": 36.0}, "optB88-vdW against rev-vdW-DF2": {"on_each_member's_sign": {"agree": 5, "disagree": 0}, "on_each_pair's_order": {"agree": 8, "disagree": 0, "too_close_to_tell": 2}, "mean_difference": -0.264, "mean_absolute_difference_as_percent_of_the_mean_size": 16.8, "mean_absolute_difference_in_changes_between_members_as_percent_of_their_mean_size": 67.6}}}, {"quantity": "the change of work function, in eV", "methods_and_checks": ["Plane-wave PAW DFT in VASP 6.6.1, at 0 K with no vibrations. rev-vdW-DF2 relaxed the structures, and r²SCAN+rVV10, optB88-vdW and BEEF-vdW are single points on those. These calculations missed our marks against measured monolayers, as their changes of work function are off by 69 to 87%, mostly too negative, and their energies are unchecked. A second, harder search of 55 random layers found a packing over 0.1 eV lower for 3 of them, by up to 0.3 eV (16%). It moved their changes of work function, which depend strongly on the packing, by about 0.14 eV (12%) on average, and by up to 1.6 eV."], "members": [{"member": "R = butyl", "rev-vdW-DF2": -2.15, "r²SCAN+rVV10": -2.36, "optB88-vdW": -2.11, "BEEF-vdW": -2.11}, {"member": "R = phenyl", "rev-vdW-DF2": -2.32, "r²SCAN+rVV10": -2.6, "optB88-vdW": -2.31, "BEEF-vdW": -2.29}, {"member": "R = octyl", "rev-vdW-DF2": -2.19, "r²SCAN+rVV10": -2.4, "optB88-vdW": -2.18, "BEEF-vdW": -2.15}, {"member": "R = 1H,1H,2H,2H-perfluorodecyl", "rev-vdW-DF2": -0.34, "r²SCAN+rVV10": -0.55, "optB88-vdW": -0.3, "BEEF-vdW": -0.28}, {"member": "R = dodecyl", "rev-vdW-DF2": -2.26, "r²SCAN+rVV10": -2.49, "optB88-vdW": -2.25, "BEEF-vdW": -2.23}, {"member": "R = octadecyl", "note": "optB88-vdW gave no energy, since one of its runs didn't converge or stopped.", "rev-vdW-DF2": -2.23, "r²SCAN+rVV10": -2.45, "BEEF-vdW": -2.2}], "agreement": {"margin": 0.3, "all methods": {"on_each_member's_sign": {"agree": 5, "disagree": 0, "too_close_to_tell": 1}, "on_each_pair's_order": {"agree": 5, "disagree": 0, "too_close_to_tell": 10}}, "r²SCAN+rVV10 against rev-vdW-DF2": {"on_each_member's_sign": {"agree": 6, "disagree": 0}, "on_each_pair's_order": {"agree": 5, "disagree": 0, "too_close_to_tell": 10}, "mean_difference": -0.227, "mean_absolute_difference_as_percent_of_the_mean_size": 11.8, "mean_absolute_difference_in_changes_between_members_as_percent_of_their_mean_size": 4.1}, "BEEF-vdW against rev-vdW-DF2": {"on_each_member's_sign": {"agree": 5, "disagree": 0, "too_close_to_tell": 1}, "on_each_pair's_order": {"agree": 5, "disagree": 0, "too_close_to_tell": 10}, "mean_difference": 0.0383, "mean_absolute_difference_as_percent_of_the_mean_size": 2.0, "mean_absolute_difference_in_changes_between_members_as_percent_of_their_mean_size": 1.9}, "optB88-vdW against rev-vdW-DF2": {"on_each_member's_sign": {"agree": 4, "disagree": 0, "too_close_to_tell": 1}, "on_each_pair's_order": {"agree": 4, "disagree": 0, "too_close_to_tell": 6}, "mean_difference": 0.022, "mean_absolute_difference_as_percent_of_the_mean_size": 1.2, "mean_absolute_difference_in_changes_between_members_as_percent_of_their_mean_size": 2.2}}}]}